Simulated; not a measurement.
{"formula": "Sr10N5BrCl4", "space_group": "R-3m", "property": "effective masses", "method": {"name": "r²SCAN without spin–orbit coupling or phonons, as the bare bands' conductivity masses, averaged over each edge's carriers at 300 K", "program": "The DFT code and BoltzTraP2 26.3.1", "known_error": "We have no test on bands as narrow as its holes', whose masses depend strongly on the functional, and whose real carriers often hop as small polarons, while in our tests the electrons' masses of 12 semiconductors were 8% off HSE06's."}, "notes": ["A carrier's mass is the harmonic mean over directions.", "The distance to the next band is the least at one k-point, among the states within 0.1 eV of the edge.", "Values are capped at 50 mₑ. A heavier mass is only rough, and the interpolation's noise can make it far too light.", "The calculated cell is nearly 5 copies of a smaller one. That folds the bands, so the next band can be the same one, brought from another wavevector.", "The remaining notes are on the crystal's structure and ground state.", "The gap in r²SCAN is typically 20 to 30% too narrow, by our tests."], "values": {"electron_mass_mₑ": 0.63, "electron_masses_by_direction_mₑ": {"in the ab plane": 0.57, "along c": 0.81}, "electron_density_of_states_mass_mₑ": 1.3, "effective_density_of_conduction_states_at_300_K_per_cm3": 3.8e+19, "distance_to_the_next_conduction_band_eV": 0.02, "hole_mass_mₑ": 14, "hole_masses_by_direction_mₑ": {"in the ab plane": 10, "along c": "over 50"}, "hole_density_of_states_mass_mₑ": 24, "effective_density_of_valence_states_at_300_K_per_cm3": 2.9e+21, "distance_to_the_next_valence_band_eV": 0.0}, "structure": {"cell": {"a": 3.897, "c": 106.387}, "sites": [["Sr", "6c", 0, 0, 0.0534], ["Sr", "6c", 0, 0, 0.1446], ["Sr", "6c", 0, 0, 0.2547], ["Sr", "6c", 0, 0, 0.3459], ["Sr", "6c", 0, 0, 0.4528], ["N", "3a", 0, 0, 0], ["N", "6c", 0, 0, 0.2013], ["N", "6c", 0, 0, 0.3994], ["Br", "3b", 0, 0, 0.5], ["Cl", "6c", 0, 0, 0.099], ["Cl", "6c", 0, 0, 0.3003]], "relaxed_in": "r²SCAN", "starting_structure": "a guess, made by putting other elements into another crystal's structure, and relaxing or resizing it with learned potentials"}, "ground_state": {"method": "r²SCAN", "program": "dft", "energy_above_hull_meV_per_atom": 0, "magnetic_order": "none"}, "notes_on_the_results": {"notes": ["Holes: 10.5 mₑ in the ab plane and 54 along c, with a harmonic mean of 14.4. Their density-of-states mass, with all bands and valleys, is 24.0 mₑ. At the edge's own wavevector, the next band lies 0.01 eV lower. Among the states within 0.1 eV of the edge, that vertical distance falls to zero."]}, "run_times": {"this_property": ["r²SCAN single point with band energies, 6 runs (20 atoms, 49 k-points): from 7 s (bands at 16 k-points) to 49 s (bands at 320 k-points) on 16 vCPUs, summing to 3.0 min.", "BoltzTraP2, band interpolation and Boltzmann transport (20 atoms, 17 bands, 500 irreducible k-points): 15 s on 4 vCPUs (Intel Xeon).", "Together these used 50 vCPU-minutes."]}}